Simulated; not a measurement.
{"material": "Pm-3m Ti₃InN(110) on Pnma LaYO₃(100)", "family": "metals on semiconductors and insulators", "design": {"substrate": "LaYO3", "film": "Ti3InN", "fit": 1}, "method": "One abrupt interface between two stoichiometric slabs in vacuum, at 0 K, with the film strained to the substrate. Indices are on the axes of each space group's standard setting. Each crystal was relaxed beforehand in r²SCAN+rVV10 in VASP. The learned potential PET-MAD ranked its faces and endings, and with D3 chose the arrangement, and but for magnetic metals and some other magnets set the film's thinning and inner displacements and each slab's far face, which DFT holds as they are. r²SCAN+rVV10 in our DFT code (PAW, 480 eV, dipole correction) relaxed up to 6 Å on each side of the interface, and the same atoms of each slab alone, for up to three pairs of endings. The values are those of the pair with the highest work of separation less the cost of its two cuts, which is the potential's less what the bare slabs gain in DFT. Band edges are those of the unstrained bulk crystals in HSE06, plus any spin–orbit shift from r²SCAN in VASP, lined up by the atoms' potentials in each slab's middle, and followed to the interface along any field there.", "check_against_measurements": {"summary": "The barriers were compared with published measurements on 249 pairs, whatever face was measured and with a pair's two barriers related by its measured gap, and were 0.45 eV off for electrons and 0.53 for holes (root mean square), with the largest misses on wide gaps. Their differences between two substrates under one metal beat predicting none, though for electrons only narrowly without the gaps of over 5 eV, but those between two metals on one substrate didn't: they were 0.44 eV off against 0.38, though 70% of those measured at 0.2 eV or more had the right sign. The works were compared with those of 62 pairs, mostly from liquid drops on ceramics or glass and then raised by 28% (the median by which the solid metals' calculated surface energies exceed their liquids' measured surface tensions), and were 0.76 J/m² too high on average, most of all on nitrides, SiC and diamond, and their differences were worse than predicting none (1.04 against 0.54 J/m²). The dipole is unchecked. Where two metals' barriers were calculated to differ by 0.65 eV or more, the measured difference was typically a third of that, so a ranking of metals is the calculation's, and may not hold in real contacts. The 25 electron barriers that were calculated at 0.6 eV or less, with 1.5 eV or more for holes, were 0.5 eV too low on average. About a fifth of the library was added after this comparison: most of its magnets, ordered alloys and semimetals, every crystal of over 24 atoms, and those with Pr, Nd or a noble gas. Eleven electron barriers with those metals, seven of them Cr's, were then 0.77 eV off, or 0.43 without Cr on BN, which was 2.2 eV too low. Three more were stopped unfinished.", "properties": {"electron barrier": {"bar": "missed, with an error in a change of substrate of 0.63 eV, against a bar of 0.40 and 1.31 for predicting no change", "least_change_taken_as_resolved": "0.65 eV"}, "hole barrier": {"bar": "missed, with an error in a change of substrate of 0.80 eV, against a bar of 0.40 and 1.71 for predicting no change", "least_change_taken_as_resolved": "0.8 eV"}}, "failed": {"a barrier's change between two metals on one substrate": "an error of 0.44 eV, against a bar of 0.40 and 0.38 for predicting no change", "work of separation": "an error in a change of 1.04 J/m², against a bar of 0.45 and 0.54 for predicting no change"}}, "known_limit": "Against measurements of liquid metals on crystals with a gap, this method's works of separation did worse than predicting no change. They are those of ideal, clean faces, and can be many times the measured ones, above all on diamond, SiC and nitrides.", "warnings": ["Nothing tests how far the two crystals would react in time, or whether this interface could be grown. Other faces, endings or oxygen contents can give very different values."], "substrate": {"formula": "LaYO3", "space_group": "Pnma", "lattice_lengths_A": [6.075, 8.487, 5.868], "face": "(100)", "cells_in_the_ending": 1, "outer_planes_before_relaxing": "O₂, LaO at 0.8 Å, Y₂ at 1.2 Å, LaO at 1.5 Å", "on_the_relaxed_bare_face": "each element's outermost atom lies at a depth of 0.0 Å for O, 0.6 Å for La and 0.8 Å for Y", "hse06_gap_eV": 6.36, "r2scan_rvv10_gap_without_spin_orbit_coupling_eV": 4.99, "spin_orbit_coupling_included": true, "bare_ionisation_energy_eV": 6.52, "bare_electron_affinity_eV": 0.17}, "film": {"formula": "Ti3InN", "space_group": "Pm-3m", "lattice_lengths_A": [4.179, 4.179, 4.179], "face": "(110)", "cells_in_the_ending": 1, "outer_planes_before_relaxing": "TiInN, Ti₂ at 1.5 Å, TiInN at 3.0 Å", "on_the_relaxed_bare_face": "each element's outermost atom lies at a depth of 0.0 Å for Ti, 0.1 Å for In and 0.2 Å for N", "note": "The lattice lengths are the unstrained crystal's, and the bare levels the strained film's.", "bare_work_function_eV": 3.89}, "fit": "2 cells of Ti₃InN(110) on 1 of LaYO₃(100), with [1-10] along [001], in 49.8 Å² and 100 atoms; the film is strained by +1.6% and −0.7% in the plane and −0.5% along its normal", "values": {"electron_barrier_eV": 2.38, "hole_barrier_eV": 3.97, "work_of_separation_J_per_m2": 2.32, "shortest_distance_across_A": 1.85, "interface_dipole_eV": 1.34}, "standard_errors": {"work_of_separation_J_per_m2": 0.01, "electron_barrier_eV": 0.3, "hole_barrier_eV": 0.3, "interface_dipole_eV": 0.1, "shortest_distance_across_A": 0.03}, "definitions": {"electron_barrier_eV": "The substrate's conduction edge less the Fermi level.", "hole_barrier_eV": "The Fermi level less the substrate's valence edge.", "work_of_separation_J_per_m2": "The energy to part the interface into two relaxed slabs, with the film still strained.", "shortest_distance_across_A": "The shortest distance between an atom of the substrate and one of the film.", "interface_dipole_eV": "How far joining raises the film's levels against the substrate's, from where a common vacuum level puts them.", "standard_errors": "Rough allowances for tied endings, a field in a slab, charge in r²SCAN's bands or a semimetal's gap on the k-mesh. They aren't statistical, and leave out the method's own error."}, "search": ["the learned potential PET-MAD, with D3's dispersion, relaxed 32 placings of 3 pairs of endings, and has a work of separation of 2.51 J/m² for this one", "LaYO₃ ends, before relaxing and in one cell of its face, in O₂, LaO at 0.8 Å, Y₂ at 1.2 Å, LaO at 1.5 Å", "Ti₃InN ends, before relaxing and in one cell of its face, in TiInN, Ti₂ at 1.5 Å, TiInN at 3.0 Å"], "other_endings": ["in the same DFT with Ti₃InN ending in Ti₂, TiInN at 1.5 Å, Ti₂ at 3.0 Å, which ranks 0.02 J/m² behind: electron barrier 1.79 eV, hole barrier 4.57 eV, dipole +1.54 eV and work of separation 2.30 J/m², with a bare work function of 3.49 eV for Ti₃InN and Ti–O nearest across (its joined cell's furthest atom, of Ti, moved 0.94 Å)", "in the same DFT with Ti₃InN ending in Ti, TiInN at 1.5 Å, Ti₂ at 3.0 Å (the cut goes through a plane of Ti₂, and leaves it partly filled, with Ti), which ranks 0.13 J/m² behind: electron barrier 1.98 eV, hole barrier 4.37 eV, dipole +0.97 eV and work of separation 2.15 J/m², with a bare work function of 3.12 eV for Ti₃InN and Ti–O nearest across (its joined cell's furthest atom, of La, moved 1.09 Å)", "another pair of endings ties with the first, in this ranking or in the potential's alone, so its values could have come first"], "bonding": "shortest distance across 1.85 Å (Ti–O, the film's atom first); contacts within 1.17 times their covalent radii and 0.7 Å of both atoms' shortest: Ti–O 4.0 per nm² at 1.85 Å, N–La 2.0 per nm² at 2.81 Å, In–Y 4.0 per nm² at 3.22 Å", "structure": {"cell_A": [[5.868, 0.0, 0.0], [0.0, 8.487, 0.0], [0.0, 0.0, 43.2]], "symbols": "O O O La Y Y La O O O O O O La Y Y La O O O O O O La Y Y La O O O O O O La Y Y La O O O O O O La Y Y La O O O O O O La Y Y La O O O Ti Ti Ti In N Ti Ti Ti In N Ti Ti Ti In N Ti Ti Ti In N Ti Ti Ti In N Ti Ti Ti In N Ti Ti Ti In N Ti Ti Ti In N", "substrate_atoms": 60, "positions_from_the_learned_potential_A": [[5.12, 4.11, 7.05], [5.12, 0.13, 7.04], [2.28, 2.12, 7.51], [5.82, 6.36, 7.7], [3.1, 0.1, 7.91], [3.1, 4.14, 7.91], [0.06, 2.12, 8.0], [3.57, 6.36, 8.12], [1.27, 4.88, 9.07], [1.27, 7.86, 9.07], [4.01, 3.69, 9.78], [4.01, 0.55, 9.78], [0.77, 2.12, 10.46], [2.8, 6.37, 10.54], [0.03, 0.01, 10.86], [0.03, 4.23, 10.86], [3.02, 2.12, 11.22], [5.15, 6.37, 11.16], [1.81, 4.83, 12.06], [1.81, 7.9, 12.06], [4.74, 3.66, 12.74], [4.74, 0.59, 12.74], [2.17, 2.12, 13.56], [0.09, 6.37, 13.62], [2.93, 0.0, 13.92], [2.93, 4.24, 13.92], [5.77, 2.12, 14.22], [3.7, 6.37, 14.29], [1.13, 4.83, 15.1], [1.13, 7.9, 15.1], [4.06, 3.66, 15.78], [4.06, 0.59, 15.78], [0.76, 2.12, 16.6], [2.84, 6.37, 16.66], [0.0, 0.0, 16.96], [0.0, 4.24, 16.96], [3.03, 2.12, 17.26], [5.1, 6.37, 17.32], [1.81, 4.83, 18.14], [1.81, 7.9, 18.14], [4.74, 3.66, 18.82], [4.74, 0.59, 18.82], [2.17, 2.12, 19.64], [0.07, 6.36, 19.69], [2.93, 0.01, 19.98], [2.93, 4.23, 19.98], [5.77, 2.12, 20.28], [3.64, 6.36, 20.35], [1.13, 4.82, 21.16], [1.12, 7.92, 21.15], [4.04, 3.65, 21.89], [4.04, 0.6, 21.89], [0.69, 2.12, 22.64], [2.91, 6.36, 22.67], [5.85, 8.43, 22.95], [5.85, 4.29, 22.95], [2.91, 2.12, 23.38], [5.12, 6.36, 22.95], [2.03, 4.42, 23.96], [2.03, 8.29, 23.95], [0.4, 2.13, 36.16], [3.61, 2.14, 36.15], [4.94, 0.01, 34.82], [2.01, 0.01, 34.88], [4.94, 2.13, 34.66], [3.45, 2.13, 33.3], [0.55, 2.13, 33.31], [2.01, 0.01, 31.84], [4.94, 0.01, 31.85], [2.0, 2.14, 31.85], [0.53, 2.13, 30.39], [3.48, 2.13, 30.39], [4.94, 0.04, 28.94], [2.0, 0.03, 28.93], [4.93, 2.15, 28.89], [3.49, 2.13, 27.35], [0.5, 2.13, 27.35], [1.96, 8.4, 25.76], [4.9, 0.01, 26.06], [2.0, 2.06, 26.07], [0.4, 6.38, 36.16], [3.61, 6.38, 36.15], [4.94, 4.25, 34.82], [2.01, 4.26, 34.88], [4.94, 6.38, 34.66], [3.45, 6.38, 33.3], [0.55, 6.38, 33.31], [2.01, 4.26, 31.84], [4.94, 4.26, 31.85], [2.0, 6.38, 31.85], [0.54, 6.38, 30.4], [3.47, 6.38, 30.41], [4.94, 4.26, 28.95], [2.0, 4.24, 28.93], [4.93, 6.39, 28.97], [3.51, 6.39, 27.46], [0.45, 6.38, 27.44], [1.97, 4.39, 25.77], [4.9, 4.25, 26.06], [1.99, 6.36, 26.21]], "relaxed_positions_A": [[5.12, 4.11, 7.05], [5.12, 0.13, 7.04], [2.28, 2.12, 7.51], [5.82, 6.36, 7.7], [3.1, 0.1, 7.91], [3.1, 4.14, 7.91], [0.06, 2.12, 8.0], [3.57, 6.36, 8.12], [1.27, 4.88, 9.07], [1.27, 7.86, 9.07], [4.01, 3.69, 9.78], [4.01, 0.55, 9.78], [0.77, 2.12, 10.46], [2.8, 6.37, 10.54], [0.03, 0.01, 10.86], [0.03, 4.23, 10.86], [3.02, 2.12, 11.22], [5.15, 6.37, 11.16], [1.81, 4.83, 12.06], [1.81, 7.9, 12.06], [4.74, 3.66, 12.74], [4.74, 0.59, 12.74], [2.17, 2.12, 13.56], [0.09, 6.37, 13.62], [2.93, 0.0, 13.92], [2.93, 4.24, 13.92], [5.77, 2.12, 14.22], [3.7, 6.37, 14.29], [1.13, 4.83, 15.1], [1.13, 7.9, 15.1], [4.06, 3.66, 15.78], [4.06, 0.59, 15.78], [0.76, 2.12, 16.6], [2.84, 6.37, 16.66], [0.0, 0.0, 16.96], [0.0, 4.24, 16.96], [3.03, 2.12, 17.26], [5.1, 6.37, 17.32], [1.81, 4.83, 18.14], [1.81, 7.9, 18.14], [4.74, 3.66, 18.82], [4.74, 0.59, 18.82], [2.18, 2.12, 19.64], [0.07, 6.37, 19.72], [2.93, 0.01, 20.0], [2.93, 4.23, 20.0], [5.78, 2.12, 20.29], [3.63, 6.37, 20.36], [1.1, 4.78, 21.13], [1.1, 7.95, 21.13], [4.06, 3.66, 21.88], [4.06, 0.58, 21.88], [0.69, 2.12, 22.64], [2.95, 6.37, 22.73], [5.88, 8.44, 22.96], [5.88, 4.29, 22.96], [2.9, 2.12, 23.37], [5.16, 6.37, 22.97], [2.03, 4.43, 23.96], [2.03, 8.31, 23.96], [0.44, 2.12, 36.18], [3.64, 2.13, 36.18], [4.98, 0.0, 34.85], [2.05, 0.0, 34.9], [4.97, 2.12, 34.69], [3.49, 2.13, 33.32], [0.59, 2.13, 33.33], [2.04, 0.0, 31.87], [4.98, 0.0, 31.88], [2.04, 2.13, 31.88], [0.58, 2.13, 30.38], [3.51, 2.13, 30.4], [4.97, 0.02, 28.95], [2.04, 0.01, 28.92], [4.98, 2.12, 28.9], [3.53, 2.12, 27.39], [0.53, 2.12, 27.35], [2.01, 8.39, 25.8], [4.94, -0.01, 26.04], [2.06, 2.12, 26.05], [0.44, 6.37, 36.18], [3.64, 6.37, 36.18], [4.98, 4.24, 34.85], [2.05, 4.25, 34.9], [4.97, 6.37, 34.69], [3.49, 6.37, 33.32], [0.59, 6.37, 33.33], [2.04, 4.25, 31.87], [4.98, 4.25, 31.88], [2.04, 6.37, 31.88], [0.58, 6.37, 30.4], [3.5, 6.37, 30.41], [4.97, 4.23, 28.95], [2.04, 4.24, 28.92], [4.97, 6.37, 28.95], [3.54, 6.37, 27.45], [0.49, 6.37, 27.44], [2.01, 4.35, 25.81], [4.94, 4.26, 26.04], [2.03, 6.37, 26.19]], "largest_force_eV_per_A": 0.022}, "run_times": ["structure search with the learned potential PET-MAD and D3 (100 atoms): 236 s on 16 vCPUs (AMD EPYC).", "r²SCAN+rVV10 potentials and edges of a bulk crystal in our DFT code (20 atoms): 8 s on 16 vCPUs (AMD EPYC).", "HSE06 band edges of a bulk crystal in our DFT code (20 atoms): 29 s on 60 vCPUs (AMD EPYC).", "r²SCAN+rVV10 relaxation of a slab in our DFT code, 7 runs (40 to 100 atoms): 71 to 1,162 s each on 16 vCPUs (Intel Xeon).", "r²SCAN+rVV10 single point of a slab in our DFT code, 7 runs (40 to 100 atoms): 54 to 642 s each on 16 vCPUs (Intel Xeon)."]}